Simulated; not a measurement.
{"formula": "Rh3Zn2Sn", "space_group": "P-3m1", "property": "plasma frequency and Fermi velocity", "method": {"name": "r²SCAN", "program": "The DFT code and BoltzTraP2 26.3.1", "known_error": "In our tests on 28 metals, its plasma frequencies missed the measured ones by 13% in the median and were mostly too high, most of all in the magnets Fe and FeSn, at 1.7 and 2.6 times the measured."}, "notes": ["BoltzTraP2 interpolated the bands from 1676 irreducible k-points. The sums over the Fermi surface are at 300 K, without spin–orbit coupling. The plasma frequency is Drude's, unscreened. All electrons are taken to have one mean free path λ, which isn't calculated. Correlations that make electrons heavier are left out."], "structure": {"cell": {"a": 4.328, "c": 5.324}, "sites": [["Rh", "1a", 0, 0, 0], ["Rh", "2d", "1/3", "2/3", 0.3332], ["Zn", "2d", "1/3", "2/3", 0.8494], ["Sn", "1b", 0, 0, 0.5]], "relaxed_in": "r²SCAN", "starting_structure": "a guess, made by putting other elements into another crystal's structure, and relaxing or resizing it with learned potentials"}, "values": {"plasma_frequency_eV": 4.53, "rms_fermi_velocity_1e5_m_per_s": 6.71, "resistivity_times_mean_free_path_1e-16_ohm_m2": 19.8, "lowest_plasma_frequency_eV": 3.69, "highest_plasma_frequency_eV": 4.9, "resistivity_times_mean_free_path_along_best_axis_1e-16_ohm_m2": 17.5, "resistivity_times_mean_free_path_along_worst_axis_1e-16_ohm_m2": 26.5}, "ground_state": {"method": "r²SCAN", "program": "dft", "energy_above_hull_meV_per_atom": 0, "magnetic_order": "none"}, "notes_on_the_results": {"notes": ["The plasma frequency is 4.90 eV in the ab plane and 3.69 along c, with a root mean square of 4.53. On their own k-mesh, these sums have 0.25 states per eV and atom at the Fermi level.", "The resistivity times λ is 17.5 × 10⁻¹⁶ Ω m² in the ab plane and 26.5 along c, with a harmonic mean of 19.8."]}, "run_times": {"this_property": ["r²SCAN single point with band energies, 5 runs (6 atoms, 486 k-points): from 8 s (bands at 101 k-points) to 20 s (bands at 320 k-points) on 4 vCPUs (AMD EPYC), summing to 79 s.", "r²SCAN single point with band energies, 2 runs (6 atoms, 486 k-points): 10 s (bands at 606 k-points) and 19 s (bands at 1,676 k-points) on 16 vCPUs (AMD EPYC).", "BoltzTraP2, band interpolation and Boltzmann transport, 4 runs (6 atoms, 4 bands): from 7 s (101 irreducible k-points) to 19 s (1,676 irreducible k-points) on 4 vCPUs (AMD EPYC), summing to 42 s.", "Together these used 16 vCPU-minutes."]}}